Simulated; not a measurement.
{"property": "nucleation of a metal on a surface: a small cluster, flat against heaped", "metal": "Pd", "atoms": 3, "substrate": "Pt(111)", "series": ["Pd clusters on Pt(111), by the number of atoms", "Clusters of 3 atoms on Pt(111), by the metal", "Clusters of 3 Pd atoms, by the substrate"], "slab": "The slab was cut from the bulk crystal, and its lowest 32 atoms are held. Its cell has 64 atoms.", "method": "Plane-wave PAW DFT, with a dipole correction, a 3×3 k-mesh and 0.15 eV of Gaussian smearing, from which the energies are extrapolated to none. r²SCAN+rVV10 (cutoff 570 eV) chose the structures. RPBE (420 eV) and PBEsol (420 eV) relaxed those again wherever they give a value, with no wider search. Each of these has its own lattice constant. In the DFT code each final energy had a search for lower electronic states with collinear spins, which doesn't try every magnetic order. There is no spin–orbit, zero-point or thermal term, and no vibrations were calculated. The free atom is in each method's lowest state, which needn't be the real atom's.", "search": "The learned potentials PET-MAD-S v1.6.0 and PET-OMat-S v1.0.0 (with D3) relaxed 200 random, grown and altered starts, and any that split or came within 4.3 Å of its periodic image was dropped. r²SCAN+rVV10 at 450 eV on a 2×2 k-mesh shifted off Γ began to relax 8 of their low structures, and went on with 2, of which 1 had the full settings. A potential also chose some of the relaxations' steps, but every structure here ends on DFT's own forces (at most 0.06 eV/Å, or 0.08 in the other relaxed methods).", "definitions": "A cluster is heaped if an atom sits on top of others, or stands over 1.2 Å above one and clearly further from the slab, so an upright one counts. Any other is called flat, and can be tilted, puckered or even three-dimensional. Either may be a saddle. One under which a bond of the slab has parted counts apart, as reacted. Reactions, alloying and defects weren't searched for. But for their difference, the energies are of the lower of flat and heaped, and a positive binding is a gain.", "known_errors": "This method missed our own marks against measurements. In r²SCAN+rVV10, dimers' binding on metals had a median error of 47% (0.09 eV; always guessing the measured median gives 34%), too strong in 6 of 14, with the right sign in 10 of 11 changes over 0.1 eV. Lone atoms' binding, nearly all on metals, had a median error of 26% (0.53 eV; always guessing the measured median gives 15%), too strong in 21 of 26, with the right sign in 48 of 62 changes over 0.1 eV. Whether the flat cluster of six is the lower gave the observed wetting in 50 of 59 pairs, and wrongly said 'wets' in 9 and 'does not wet' in 0, while guessing that metals alone are wetted gets 50. No nitride, silica or passivated face was among these. A search of twice the effort from another seed, on 25 random pairs of this sort, ended over 0.1 eV lower for 8 of 129 structures and as much higher for 1 (by at most 1.2 eV, or 11% of that one's binding against free atoms). It found 6 forms that the first hadn't, and missed 3. With a denser mesh (and a metal one layer thicker) or a wider sheet, the binding per atom of 12 clusters of four against free atoms moved by at most 0.09 eV (2%). Heaped less flat moved by at most 0.11 eV (10% of its mean size), but for one case whose new search missed the lowest heap, by 2.0 eV.", "doubts": ["Bulk Pd is magnetic in r²SCAN+rVV10 and RPBE, which the real metal isn't.", "Some of these results are doubtful; see the notes after them."], "energies_eV": {"binding per atom, against lone adatoms": {"r²SCAN+rVV10": 0.15, "RPBE": 0.09, "PBEsol": 0.2}, "binding of the last atom, against a lone adatom": {"r²SCAN+rVV10": 0.31, "RPBE": 0.19, "PBEsol": 0.41}, "energy per atom over the bulk metal": {"r²SCAN+rVV10": 0.51, "RPBE": 0.32, "PBEsol": 0.58}, "binding per atom, against free atoms": {"r²SCAN+rVV10": 3.93, "RPBE": 2.77, "PBEsol": 3.87}}, "agreement_on_the_sign": {"binding per atom, against lone adatoms": "all 3 methods agree"}, "forms_not_found": {"heaped": "The potentials' search gave no heaped structure, so DFT tried none."}, "structures_in_r²SCAN+rVV10": {"surface_cell_ang": [[11.1, 0.0], [5.55, 9.62]], "flat": {"shape": "planar", "raised_atoms": 0, "distances_between_neighbours_ang": [2.77, 2.77, 2.77], "each_atom's_nearest_in_the_slab_ang": ["Pt 2.61, Pt 2.61, Pt 2.63", "Pt 2.61, Pt 2.61, Pt 2.63", "Pt 2.61, Pt 2.61, Pt 2.63"], "heights_over_the_clean_slab's_highest_atom_but_H_ang": [2.0, 2.0, 2.0], "largest_move_of_a_slab_atom_but_H_ang": 0.12, "bader_charge_e": 0.25, "atoms'_Hirshfeld_moments_muB": [0.0, 0.0, 0.0], "moment_of_the_cell_muB": 0.0, "work_function_eV": 4.89, "binding_within_the_cluster_lifted_off_and_frozen_eV": 3.59, "binding_of_that_frozen_cluster_to_the_slab_eV": 8.2, "distance_to_its_periodic_image_ang": 8.3, "atoms_from_its_middle_ang": ["Pd 1.38 -0.80 0.00", "Pd -1.38 -0.80 0.00", "Pd 0.00 1.60 0.00"], "nearest_slab_atoms_ang": ["Pt -1.47 0.85 -2.03", "Pt 0.00 -1.70 -2.03", "Pt 1.47 0.85 -2.03", "Pt -2.87 -1.66 -1.99", "Pt 2.88 -1.66 -1.99", "Pt 0.00 3.32 -1.99"]}}, "lone_adatom": {"binding_against_the_free_atom_eV": {"r²SCAN+rVV10": 3.78, "RPBE": 2.68, "PBEsol": 3.67}, "in_r²SCAN+rVV10": {"each_atom's_nearest_in_the_slab_ang": ["Pt 2.57, Pt 2.57, Pt 2.57"], "heights_over_the_clean_slab's_highest_atom_but_H_ang": [1.94], "largest_move_of_a_slab_atom_but_H_ang": 0.1, "bader_charge_e": 0.15, "atoms'_Hirshfeld_moments_muB": [0.0], "moment_of_the_cell_muB": 0.0, "work_function_eV": 5.29}}, "free_atom's_unpaired_electrons": {"r²SCAN+rVV10": 0.0, "RPBE": 0.0, "PBEsol": 0.0}, "bulk_metal_cohesive_energy_eV": {"r²SCAN+rVV10": 4.44, "RPBE": 3.09, "PBEsol": 4.44}, "clean_slab_in_r²SCAN+rVV10": {"work_function_eV": 5.83}, "other_runs": "Those of the lone adatom, the clean slab and the other references are in this pair's record of two atoms, and each smaller cluster's in its own.", "notes_on_the_results": {"doubts": ["The program questioned the state or energy of the lone adatom in r²SCAN+rVV10 (unconfirmed_nonmagnetic_state), the flat cluster of 2 in r²SCAN+rVV10 (unconfirmed_nonmagnetic_state), the flat cluster in r²SCAN+rVV10 (unconfirmed_nonmagnetic_state) and the clean slab in r²SCAN+rVV10 (unconfirmed_nonmagnetic_state)."]}, "run_times": ["search for a cluster's structures on the learned potential PET-MAD-S v1.6.0 (67 atoms): 282 s on 8 vCPUs (Intel Xeon).", "search for a cluster's structures on the learned potential PET-OMat-S v1.0.0 (67 atoms): 268 s on 8 vCPUs (AMD EPYC).", "r²SCAN+rVV10 points of a first look at a cluster (first steps chosen on PET-MAD-S v1.6.0, corrected to them), in the DFT code, 3 runs (67 atoms): 18 to 23 s each on one H100.", "r²SCAN+rVV10 points of a first look at a cluster (first steps chosen on PET-OMat-S v1.0.0, corrected to them), in the DFT code, 5 runs (67 atoms): 16 to 18 s each on one H100.", "r²SCAN+rVV10 points that relax a cluster, with the search for lower states (first steps chosen on PET-MAD-S v1.6.0, corrected to them), in the DFT code (67 atoms): 84 s on one H100.", "RPBE points that relax a cluster, with the search for lower states (first steps chosen on PET-MAD-S v1.6.0, corrected to them), in the DFT code (67 atoms): 32 s on one H100.", "PBEsol points that relax a cluster, with the search for lower states (first steps chosen on PET-MAD-S v1.6.0, corrected to them), in the DFT code (67 atoms): 29 s on one H100.", "r²SCAN+rVV10 single points of a cluster lifted off its slab, with the search for lower states, in the DFT code (3 atoms): 14 s on one H100."]}